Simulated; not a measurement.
{"title": "Diffusion of Sn through IrO₂, as an interstitial", "series": ["Guests in IrO₂, between the sites", "Sn in conducting borides, oxides and phosphides, between the sites"], "method": "Plane-wave PAW DFT in our DFT code, in a neutral periodic cell of the ideal crystal, of fixed size, at 0 K, with no zero-point energy or spin–orbit coupling. The learned potential PET-MAD-S 1.6 proposed starting structures, and gives none of the values. r²SCAN relaxed them with quicker settings: a 2×2×2 k-mesh, a smearing of 0.2 eV, coarser grids, larger cores for a host's late metals, and plane waves that fade out around 390 eV. r²SCAN's energies are single points at those structures, on a 5×5×5 mesh (interpolated from a coarser one) with that cutoff at 570 eV and a search for lower electronic and magnetic states, and are extrapolated from a smearing of 0.1 eV to none. PBEsol, RPBE and optB86b-vdW gave single points on the coarse mesh, with spin only where r²SCAN has moments and with those structures stretched to each one's own lattice, and take r²SCAN's correction for the mesh.", "search": "The potential found 19 forms and tried 58 paths between them. r²SCAN then made 25 relaxations, screened the saddles that could matter by single points, and made 14 climbing-image elastic bands, from bent starts. No saddle's vibrations were calculated. The search lets the guest push out a host atom that stays near, but adds no other defect to the ideal crystal. This is diffusion through the perfect lattice, while in a real film grain boundaries are often much faster.", "definitions": "The migration barrier is the highest saddle of the lowest path found on which the guest can travel without end, over the defect's lowest form. The highest saddle over the guest's own element is the solution energy plus the barrier. The guest comes from white (β) Sn. A relaxation volume is by how much the defect would swell the crystal at a fixed shape (which the bulk modulus also assumes), and directions are on the conventional cell's three axes.", "known_errors": "Interstitials' barriers in compounds haven't been checked against measurements. In tests, a final mesh 1.6 times as dense moved 9 barriers by 0.01 eV on average (0.4% of their size, and 0.03 eV at most), and 21 vacancies' formation energies by 0.03 eV on average (1.4% of their size, and 0.13 eV at most). Cells of twice the size moved 14 barriers by 0.09 eV on average (3.0% of their size, and 0.39 eV at most), and 12 vacancies' formation energies by 0.07 eV on average (2.3% of their size, and 0.29 eV at most). VASP in our DFT code's place moved 7 barriers by 0.01 eV on average (0.3% of their size, and 0.02 eV at most), and 4 vacancies' formation energies by 0.01 eV on average (0.3% of their size, and 0.02 eV at most). The search can miss a lower path or form. Of 53 routes that a test searched again, twice as hard and with other potentials, 4 ended with a saddle or a resting form over 0.1 eV lower, and 2 with one that much higher, by up to 23% of the barrier. ", "host": {"name": "IrO₂", "structure": "rutile", "space_group": "P4_2/mnm (136)", "r²SCAN lattice constants, Å": [4.488, 4.488, 3.161], "r²SCAN bulk modulus, GPa": 305, "supercell": "144 sites, at least 12.69 Å from their images", "formation energy, eV per atom": {"r²SCAN": -0.95, "PBEsol": -0.88, "RPBE": -0.61, "optB86b-vdW": -0.95}, "r²SCAN mean Bader charges, e": {"Ir": 1.86, "O": -0.93}, "r²SCAN chemical potentials, in eV from the pure elements'": {"Ir-rich": {"Ir": 0.0, "O": -1.43}, "O-rich": {"Ir": -2.86, "O": 0.0}}}, "values": {"migration barrier, eV": {"r²SCAN": 0.89, "PBEsol": 0.82, "RPBE": 0.83, "optB86b-vdW": 0.85}, "solution energy, eV": {"r²SCAN": 4.08, "PBEsol": 4.66, "RPBE": 4.34, "optB86b-vdW": 4.42}, "highest saddle over the guest's own element, eV": {"r²SCAN": 4.96, "PBEsol": 5.48, "RPBE": 5.17, "optB86b-vdW": 5.28}, "directions": "That barrier is for travel along [0 0 1] or any equivalent.", "migration barrier in all three dimensions, eV": {"r²SCAN": 1.94, "PBEsol": 1.89, "RPBE": 1.61, "optB86b-vdW": 1.83}, "with the guest never resting on a host atom's site": {"lowest such form over the lowest of all, eV": {"r²SCAN": 0.19, "PBEsol": 0.0, "RPBE": 0.05, "optB86b-vdW": 0.01}, "migration barrier from that form, eV": {"r²SCAN": 0.7, "PBEsol": 0.82, "RPBE": 0.78, "optB86b-vdW": 0.84}}, "agreement": "r²SCAN, PBEsol, RPBE and optB86b-vdW put the migration barrier from 0.82 to 0.89 eV, a spread of 8% of r²SCAN's value."}, "rates": {"about": "Each is log₁₀ of a rate in s⁻¹, as ν exp(−E/kT) with that functional's energy. ν is 1.8 THz, the frequency in a sine-shaped well of the limiting hop's r²SCAN height, length and mass. That leaves out the entropy and the number of equivalent hops, which can add two or more decades, and an error of 0.1 eV is 0.75 decades at 400 °C.", "one interstitial's passages over the highest saddle": {"100 °C": {"r²SCAN": 0.3, "PBEsol": 1.2, "RPBE": 1.0, "optB86b-vdW": 0.8}, "400 °C": {"r²SCAN": 5.6, "PBEsol": 6.1, "RPBE": 6.0, "optB86b-vdW": 5.9}, "800 °C": {"r²SCAN": 8.1, "PBEsol": 8.4, "RPBE": 8.4, "optB86b-vdW": 8.3}}}, "the lowest form, in r²SCAN": {"form": "The guest is on a site of Ir, 0.18 Å from its centre. An atom of Ir (2.9 Å from the guest) lies off the sites, 1.97 Å from an atom of O.", "guest's nearest atoms' distances, Å": {"O": [1.96, 1.97, 2.03, 2.06, 2.09, 2.12]}, "guest's Bader charge, e": 2.59, "guest's Bader volume, Å³": 9.6, "guest's moment, μB": 0.0, "relaxation volume, Å³": 18.0, "atoms around the guest (x y z from it, Å)": "O -1.44 -1.32 -0.05; O 0.92 -0.71 1.60; O 0.88 -0.73 -1.68; O -0.89 1.05 1.53; O 1.30 1.62 -0.19; O -1.10 0.82 -1.61; Ir 0.02 2.44 -1.65; Ir -0.01 0.18 3.11; O 1.39 -2.93 -0.06; Ir 0.01 0.14 -3.25; O 3.12 -1.22 -0.07; Ir 2.29 -2.10 1.53; Ir -2.27 -2.13 1.53"}, "the highest saddle, in r²SCAN": {"on a hop in which": "the guest moves 0.79 Å", "guest's nearest atoms' distances, Å": {"O": [2.04, 2.04, 2.13, 2.13, 2.49, 2.49], "Ir": [2.49, 2.5]}, "guest's Bader charge, e": 2.23, "guest's Bader volume, Å³": 9.9, "guest's moment, μB": 0.0, "relaxation volume, Å³": 18.3, "atoms around the guest (x y z from it, Å)": "O 1.65 -1.12 0.41; O -1.65 1.13 0.41; O 0.91 1.46 -1.26; O -0.91 -1.46 -1.26; O -0.83 -1.34 1.92; O 0.84 1.34 1.92; Ir 0.01 2.47 0.38; Ir 0.00 -2.47 0.38; Ir -2.37 0.04 -1.26; Ir 2.38 -0.04 -1.26; Ir -2.34 0.02 1.98; Ir 2.35 -0.02 1.98; O -1.42 0.90 -2.81; O 1.42 -0.89 -2.81; O -3.17 -0.83 0.36; O 3.17 0.83 0.36"}, "path": {"about": "Energies here are r²SCAN's with the quicker settings, over form A, which is the lowest with the final ones. These hops can be repeated without end, and each round advances the guest by 1.58 Å along [0 0 1] on average.", "forms": {"A": {"energy, eV": 0.0, "form": "The guest is on a site of Ir, 0.18 Å from its centre. An atom of Ir (2.9 Å from the guest) lies off the sites, 1.97 Å from an atom of O."}, "B": {"energy, eV": 0.83, "form": "The guest lies off the sites, 1.81 Å from the nearest."}, "C": {"energy, eV": 0.83, "form": "The guest lies off the sites, 1.62 Å from the nearest."}}, "hops": [{"from": "B", "to": "C", "in which": "the guest moves 0.79 Å", "top, eV": 0.88}, {"from": "C", "to": "B", "in which": "the guest moves 0.79 Å", "top, eV": 0.88}]}, "run_times": ["r²SCAN relaxation of the perfect supercell, in our DFT code (144 atoms): 59 s on 16 vCPUs (AMD EPYC).", "r²SCAN single points at the full cutoff, on the fine mesh with a search for lower electronic states, and on the coarse mesh, in our DFT code (144 atoms): 539 s on 32 vCPUs (AMD EPYC).", "single points in PBEsol, RPBE, optB86b-vdW, in our DFT code (144 atoms): 159 s on 8 vCPUs (AMD EPYC).", "relaxations of a reference crystal or molecule in each functional, in our DFT code, 8 runs (1 to 6 atoms): 8 to 46 s each on 8 vCPUs (AMD EPYC).", "a search for forms and paths with the learned potential PET-MAD-S 1.6, which only proposes structures, 2 runs (145 atoms): 1,656 to 1,764 s each on 8 vCPUs (AMD EPYC).", "a stretch of the search for the lowest path, which is many r²SCAN relaxations and elastic bands, in our DFT code (145 atoms): 517 s on one H100.", "r²SCAN single points at the full cutoff, on the fine mesh with a search for lower electronic states, and on the coarse mesh, in our DFT code, 4 runs (145 atoms): 59 to 82 s each on one H100.", "single points in PBEsol, RPBE, optB86b-vdW, in our DFT code (145 atoms): 30 s on one H100."]}